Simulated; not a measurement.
{"formula": "LaAgZn2", "space_group": "F-43m", "property": "plasma frequency and Fermi velocity", "method": {"name": "r²SCAN", "program": "The DFT code and BoltzTraP2 26.3.1", "known_error": "In our tests on 28 metals, its plasma frequencies missed the measured ones by 13% in the median and were mostly too high, most of all in the magnets Fe and FeSn, at 1.7 and 2.6 times the measured."}, "notes": ["BoltzTraP2 interpolated the bands from 560 irreducible k-points. The sums over the Fermi surface are at 300 K, without spin–orbit coupling. The plasma frequency is Drude's, unscreened. All electrons are taken to have one mean free path λ, which isn't calculated. Correlations that make electrons heavier are left out."], "caution": "The crystal's structure or ground state is in some doubt; see the notes after the results.", "structure": {"cell": {"a": 6.959}, "sites": [["La", "4a", 0, 0, 0], ["Ag", "4c", 0.25, 0.25, 0.25], ["Zn", "4b", 0.5, 0.5, 0.5], ["Zn", "4d", 0.75, 0.75, 0.75]], "relaxed_in": "r²SCAN", "starting_structure": "a guess, made by putting other elements into a known structure and scaling its cell"}, "values": {"plasma_frequency_eV": 3.81, "rms_fermi_velocity_1e5_m_per_s": 5.43, "resistivity_times_mean_free_path_1e-16_ohm_m2": 19.5}, "ground_state": {"method": "r²SCAN", "program": "dft", "energy_above_hull_meV_per_atom": 124, "magnetic_order": "none"}, "notes_on_the_results": {"notes": ["On their own k-mesh, these sums have 0.40 states per eV and atom at the Fermi level.", "The remaining notes are on the crystal's structure and ground state.", "Another structure of this formula, one built by analogy with a form of PrAgZn₂, in space group Pnma, lies 113 meV per atom below the crystal."]}, "run_times": {"this_property": ["r²SCAN single point with band energies, 7 runs (4 atoms, 8×8×8 k-mesh): from 4 s (bands at 45 k-points) to 60 s (bands at 320 k-points) on 4 vCPUs, summing to 2.5 min.", "BoltzTraP2, band interpolation and Boltzmann transport, 4 runs (4 atoms, 4 bands): from 7 s (45 irreducible k-points) to 11 s (560 irreducible k-points) on 4 vCPUs (AMD EPYC), summing to 35 s.", "Together these used 12 vCPU-minutes."]}}